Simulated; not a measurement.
{"material": "I-42d CdSnP₂(110) on R-3c AlF₃(10-14)", "family": "junctions of semiconductors and insulators", "design": {"substrate": "AlF3", "film": "CdSnP2", "fit": 1}, "method": "One abrupt interface between two stoichiometric slabs in vacuum, at 0 K, with the film strained to the substrate. Indices are on the axes of each space group's standard setting. Each crystal was relaxed beforehand in r²SCAN+rVV10 in VASP. The learned potential PET-MAD ranked its faces and endings, and with D3 chose the arrangement, and but for magnetic metals and some other magnets set the film's thinning and inner displacements and each slab's far face, which DFT holds as they are. r²SCAN+rVV10 in our DFT code (PAW, 480 eV, dipole correction) relaxed up to 6 Å on each side of the interface, and the same atoms of each slab alone, for up to three pairs of endings. The values are those of the pair with the highest work of separation less the cost of its two cuts, which is the potential's less what the bare slabs gain in DFT. Band edges are those of the unstrained bulk crystals in HSE06, plus any spin–orbit shift from r²SCAN in VASP, lined up by the atoms' potentials in each slab's middle, and followed to the interface along any field there.", "check_against_measurements": {"summary": "The valence offsets were compared with published measurements on 103 pairs, whatever face was measured, and the conduction offsets on 40, many of them derived from measured gaps. They were 0.91 and 0.93 eV off (root mean square). Half of the valence offsets were within 0.38 eV, but 19 missed by over 1 eV, and the worst by 3.9 eV. Sorted afterwards, those with a face that is said to be made neutral by a partly filled plane, or with a warning of a field, did no better than predicting no change, and those with a gap of over 6 eV were about 1.2 eV off. The work and the dipole are unchecked. About a fifth of the library was added after this comparison: most of its magnets, ordered alloys and semimetals, every crystal of over 24 atoms, and those with Pr, Nd or a noble gas.", "properties": {"valence offset": {"bar": "missed, with a mean error in a change of 0.92 eV, against a bar of 0.35 and 1.76 for predicting no change", "least_change_taken_as_resolved": "0.95 eV"}, "conduction offset": {"bar": "missed, with a mean error in a change of 0.70 eV, against a bar of 0.35 and 1.42 for predicting no change", "least_change_taken_as_resolved": "0.95 eV"}}}, "known_limit": "Our DFT code often warns that a k-mesh, which is shifted off Γ, lacks the crystal's symmetry. For 107 bulk crystals with that warning, the HSE06 gaps were within 0.1 eV of VASP's. Its effect on the slabs is untested.", "warnings": ["Nothing tests how far the two crystals would react in time, or whether this interface could be grown. Other faces, endings or oxygen contents can give very different values."], "caution": "Some of these results are doubtful; see the notes after them.", "substrate": {"formula": "AlF3", "space_group": "R-3c", "lattice_lengths_A": [4.795, 4.795, 12.48], "face": "(10-14)", "cells_in_the_ending": 1, "outer_planes_before_relaxing": "F₂, Al₂F₂ at 1.0 Å, F₂ at 2.0 Å, F₂ at 2.5 Å", "on_the_relaxed_bare_face": "each element's outermost atom lies at a depth of 0.0 Å for F and 1.4 Å for Al", "hse06_gap_eV": 10.75, "r2scan_rvv10_gap_without_spin_orbit_coupling_eV": 9.22, "spin_orbit_coupling_included": false, "bare_ionisation_energy_eV": 14.04, "bare_electron_affinity_eV": 3.3}, "film": {"formula": "CdSnP2", "space_group": "I-42d", "lattice_lengths_A": [5.911, 5.911, 11.564], "face": "(110)", "cells_in_the_ending": 1, "outer_planes_before_relaxing": "CdSnP₂, CdSnP₂ at 2.1 Å", "on_the_relaxed_bare_face": "each element's outermost atom lies at a depth of 0.0 Å for P, 0.8 Å for Cd and 0.8 Å for Sn", "note": "The lattice lengths are the unstrained crystal's, and the bare levels the strained film's.", "hse06_gap_eV": 1.2, "r2scan_rvv10_gap_without_spin_orbit_coupling_eV": 0.82, "spin_orbit_coupling_included": true, "bare_ionisation_energy_eV": 5.63, "bare_electron_affinity_eV": 4.43}, "fit": "2 cells of CdSnP₂(110) on 3 of AlF₃(10-14), with [1-10] along [3-2-1-1], in 99.6 Å² and 280 atoms; the film is strained by +2.8% and +0.3% in the plane and −1.3% along its normal", "values": {"valence_offset_eV": 6.28, "conduction_offset_eV": -3.26, "work_of_separation_J_per_m2": 0.66, "shortest_distance_across_A": 2.21, "interface_dipole_eV": -2.13, "alignment": "straddling (type I), with the lower conduction edge in CdSnP₂ and the higher valence edge in CdSnP₂"}, "standard_errors": {"work_of_separation_J_per_m2": 0.01, "valence_offset_eV": 0.11, "conduction_offset_eV": 0.11, "interface_dipole_eV": 0.12, "shortest_distance_across_A": 0.07}, "definitions": {"valence_offset_eV": "The film's valence edge less the substrate's.", "conduction_offset_eV": "The film's conduction edge less the substrate's.", "work_of_separation_J_per_m2": "The energy to part the interface into two relaxed slabs, with the film still strained.", "shortest_distance_across_A": "The shortest distance between an atom of the substrate and one of the film.", "interface_dipole_eV": "How far joining raises the film's levels against the substrate's, from where a common vacuum level puts them.", "standard_errors": "Rough allowances for tied endings, a field in a slab, charge in r²SCAN's bands or a semimetal's gap on the k-mesh. They aren't statistical, and leave out the method's own error."}, "search": ["the learned potential PET-MAD, with D3's dispersion, relaxed 48 placings of 3 pairs of endings, and has a work of separation of 0.65 J/m² for this one", "AlF₃ ends, before relaxing and in one cell of its face, in F₂, Al₂F₂ at 1.0 Å, F₂ at 2.0 Å, F₂ at 2.5 Å", "CdSnP₂ ends, before relaxing and in one cell of its face, in CdSnP₂, CdSnP₂ at 2.1 Å"], "other_endings": ["in the same DFT with AlF₃ ending in F, F at 0.5 Å, Al₂F₂ at 1.5 Å, F₂ at 2.5 Å (the cut goes through a plane of F₂, and leaves it partly filled, with F), which ranks 0.01 J/m² behind: valence offset +6.26 eV, conduction offset −3.29 eV, dipole −2.17 eV and work of separation 0.66 J/m², with a bare ionisation energy of 14.05 eV for AlF₃ and Sn–F nearest across (its joined cell's furthest atom, of F, moved 3.02 Å; less sure, for a rearranged joined cell and a rearranged bare slab)", "in the same DFT with AlF₃ ending in F₂, Al₂F₂ at 1.5 Å, F₂ at 2.5 Å, F₂ at 3.0 Å, which ranks 0.02 J/m² behind: valence offset +6.51 eV, conduction offset −3.04 eV, dipole −1.89 eV and work of separation 0.64 J/m², with a bare ionisation energy of 14.03 eV for AlF₃ and Sn–F nearest across (its joined cell's furthest atom, of F, moved 2.52 Å; less sure, for a rearranged joined cell and a rearranged bare slab)", "another pair of endings ties with the first, in this ranking or in the potential's alone, so its values could have come first"], "bonding": "shortest distance across 2.21 Å (Sn–F, the film's atom first); contacts within 1.17 times their covalent radii and 0.7 Å of both atoms' shortest: Sn–F 2.0 per nm² at 2.21–2.22 Å, Cd–F 2.0 per nm² at 2.28–2.29 Å, P–Al 2.0 per nm² at 2.48–2.60 Å", "structure": {"cell_A": [[4.795, 6.925, 0.0], [-9.59, 6.925, 0.0], [0.0, 0.0, 56.0]], "symbols": "F F Al Al F F F F F F Al Al F F F F F F Al Al F F F F F F Al Al F F F F F F Al Al F F F F F F Al Al F F F F F F Al Al F F F F F F Al Al F F F F F F Al Al F F F F F F Al Al F F F F F F Al Al F F F F F F Al Al F F F F F F Al Al F F F F F F Al Al F F F F F F Al Al F F F F F F Al Al F F F F F F Al Al F F F F F F Al Al F F F F F F Al Al F F F F F F Al Al F F F F F F Al Al F F F F F F Al Al F F F F F F Al Al F F F F F F Al Al F F F F P Cd Sn P P Cd Sn P P Cd Sn P P Cd Sn P P Cd Sn P P Cd Sn P P Cd Sn P P Cd Sn P P Cd Sn P P Cd Sn P P Cd Sn P P Cd Sn P P Cd Sn P P Cd Sn P P Cd Sn P P Cd Sn P P Cd Sn P P Cd Sn P P Cd Sn P P Cd Sn P P Cd Sn P P Cd Sn P", "substrate_atoms": 192, "positions_from_the_learned_potential_A": [[-6.47, 4.71, 6.77], [-3.16, 8.19, 6.79], [-2.44, 7.96, 8.26], [-2.36, 11.42, 8.26], [-1.9, 9.68, 8.36], [-7.68, 6.22, 8.36], [-3.87, 11.0, 9.12], [-0.92, 7.55, 9.12], [-3.39, 8.26, 9.73], [-6.2, 4.8, 9.72], [-4.77, 4.33, 10.68], [-0.02, 7.79, 10.69], [-4.29, 13.0, 10.71], [-0.5, 9.53, 10.71], [-1.47, 7.37, 11.65], [-3.32, 10.84, 11.65], [-5.73, 4.59, 12.2], [-3.86, 8.05, 12.2], [-2.4, 7.64, 13.18], [-2.4, 11.1, 13.18], [-1.91, 9.37, 13.18], [-7.68, 5.91, 13.18], [-3.84, 10.69, 14.18], [-0.96, 7.23, 14.18], [-3.35, 7.9, 14.68], [-1.44, 11.37, 14.68], [-4.8, 4.03, 15.68], [0.0, 7.5, 15.68], [-4.31, 12.69, 15.68], [-0.48, 9.23, 15.68], [-1.44, 7.09, 16.67], [-3.35, 10.55, 16.67], [-5.75, 4.3, 17.17], [-3.84, 7.76, 17.17], [-2.4, 7.35, 18.17], [-2.4, 10.82, 18.17], [-1.91, 9.08, 18.17], [-7.68, 5.62, 18.17], [-3.84, 10.41, 19.16], [-0.96, 6.95, 19.16], [-3.35, 7.62, 19.67], [-1.44, 11.08, 19.67], [-4.8, 3.75, 20.66], [0.0, 7.21, 20.66], [-4.31, 12.4, 20.66], [-0.48, 8.94, 20.66], [-6.26, 6.78, 21.6], [-3.37, 10.26, 21.7], [-0.95, 10.92, 22.21], [-3.86, 7.45, 22.21], [-2.44, 7.05, 23.23], [-2.39, 10.52, 23.18], [-1.94, 8.78, 23.23], [-2.85, 12.26, 23.2], [-3.84, 10.09, 24.22], [-5.69, 6.73, 24.05], [-3.38, 7.29, 24.81], [-1.47, 10.69, 24.76], [0.02, 10.36, 25.68], [-4.96, 6.92, 25.7], [-4.27, 12.12, 25.46], [-0.4, 8.61, 25.8], [-6.62, 6.46, 26.28], [-5.42, 10.77, 27.11], [3.12, 4.71, 6.77], [-7.95, 8.19, 6.79], [-7.24, 7.96, 8.26], [2.44, 4.5, 8.26], [-6.69, 9.68, 8.36], [1.91, 6.22, 8.36], [0.92, 4.08, 9.12], [-5.72, 7.55, 9.12], [-8.19, 8.26, 9.73], [-6.2, 11.72, 9.72], [-4.77, 11.26, 10.68], [-4.82, 7.79, 10.69], [0.5, 6.07, 10.71], [-5.3, 9.53, 10.71], [-6.27, 7.37, 11.65], [1.47, 3.91, 11.65], [-5.73, 11.52, 12.2], [-8.66, 8.05, 12.2], [-7.19, 7.64, 13.18], [2.4, 4.18, 13.18], [-6.71, 9.37, 13.18], [1.91, 5.91, 13.18], [0.96, 3.77, 14.18], [-5.75, 7.23, 14.18], [-8.15, 7.9, 14.68], [-6.24, 11.37, 14.68], [-4.8, 10.96, 15.68], [-4.8, 7.5, 15.68], [0.48, 5.76, 15.68], [-5.28, 9.23, 15.68], [-6.24, 7.09, 16.67], [1.44, 3.63, 16.67], [-5.75, 11.22, 17.17], [-8.63, 7.76, 17.17], [-7.19, 7.35, 18.17], [2.4, 3.89, 18.17], [-6.71, 9.08, 18.17], [1.91, 5.62, 18.17], [0.96, 3.48, 19.16], [-5.75, 6.95, 19.16], [-8.15, 7.62, 19.67], [-6.24, 11.08, 19.67], [-4.8, 10.67, 20.66], [-4.8, 7.21, 20.66], [0.48, 5.48, 20.66], [-5.28, 8.94, 20.66], [3.38, 6.8, 21.7], [1.47, 3.32, 21.57], [-5.76, 10.97, 22.16], [-8.63, 7.47, 22.16], [-7.16, 7.09, 23.1], [2.34, 3.61, 23.07], [-6.67, 8.83, 23.1], [1.85, 5.36, 23.1], [0.88, 3.17, 24.0], [3.76, 6.63, 24.29], [-8.13, 7.44, 24.56], [-6.37, 10.9, 24.57], [-5.0, 10.47, 25.5], [-9.43, 6.95, 25.59], [0.6, 5.14, 25.65], [-5.28, 8.72, 25.65], [-9.01, 6.9, 27.24], [1.7, 2.75, 26.33], [-1.68, 4.71, 6.77], [1.64, 8.19, 6.79], [2.35, 7.96, 8.26], [-2.36, 4.5, 8.26], [-1.9, 2.76, 8.36], [-2.89, 6.22, 8.36], [-3.87, 4.08, 9.12], [3.87, 7.55, 9.12], [1.4, 8.26, 9.73], [-1.4, 4.8, 9.72], [0.02, 4.33, 10.68], [-0.02, 0.87, 10.69], [-4.29, 6.07, 10.71], [-0.5, 2.61, 10.71], [3.32, 7.37, 11.65], [-3.32, 3.91, 11.65], [-0.93, 4.59, 12.2], [0.93, 8.05, 12.2], [2.4, 7.64, 13.18], [-2.4, 4.18, 13.18], [-1.91, 2.44, 13.18], [-2.88, 5.91, 13.18], [-3.84, 3.77, 14.18], [3.84, 7.23, 14.18], [1.44, 7.9, 14.68], [-1.44, 4.44, 14.68], [0.0, 4.03, 15.68], [-0.0, 0.57, 15.68], [-4.31, 5.76, 15.68], [-0.48, 2.3, 15.68], [3.35, 7.09, 16.67], [-3.35, 3.63, 16.67], [-0.96, 4.3, 17.17], [0.96, 7.76, 17.17], [2.4, 7.35, 18.17], [-2.4, 3.89, 18.17], [-1.91, 2.16, 18.17], [-2.88, 5.62, 18.17], [-3.84, 3.48, 19.16], [3.84, 6.95, 19.16], [1.44, 7.62, 19.67], [-1.44, 4.15, 19.67], [0.0, 3.75, 20.66], [-0.0, 0.29, 20.66], [-4.31, 5.48, 20.66], [-0.48, 2.02, 20.66], [-1.43, 6.81, 21.73], [-3.35, 3.36, 21.73], [-0.93, 4.02, 22.2], [0.96, 7.51, 22.17], [2.39, 7.07, 23.16], [-2.33, 3.59, 23.24], [-1.86, 1.86, 23.2], [-2.87, 5.31, 23.26], [-3.78, 3.15, 24.24], [-0.99, 6.64, 24.25], [1.44, 7.35, 24.68], [-1.38, 3.81, 24.81], [0.23, 3.34, 25.7], [0.06, 6.86, 25.65], [-4.48, 5.19, 25.67], [-0.54, 1.66, 25.73], [-1.08, 6.53, 26.94], [-3.67, 3.29, 26.96], [-4.73, 7.07, 49.23], [-6.91, 6.04, 48.47], [-4.61, 9.35, 48.44], [-2.4, 10.42, 48.96], [-3.68, 3.67, 46.87], [3.48, 6.27, 46.96], [-1.24, 9.67, 46.85], [-8.48, 7.13, 46.78], [-2.45, 10.59, 44.8], [-4.87, 9.69, 44.74], [-7.28, 6.22, 44.75], [-4.89, 7.08, 44.77], [-8.5, 7.09, 42.74], [-1.29, 9.69, 42.71], [3.51, 6.24, 42.7], [-3.67, 3.69, 42.68], [-4.87, 7.15, 40.67], [-7.28, 6.23, 40.64], [-4.88, 9.7, 40.65], [-2.51, 10.56, 40.61], [-3.71, 3.63, 38.61], [-3.68, 6.23, 38.58], [-1.29, 9.7, 38.58], [-8.47, 7.16, 38.55], [-2.47, 10.62, 36.55], [-4.88, 9.69, 36.52], [-7.28, 6.24, 36.52], [-4.91, 7.1, 36.48], [-8.5, 7.09, 34.48], [-1.29, 9.69, 34.45], [3.51, 6.24, 34.45], [-3.67, 3.69, 34.42], [-4.89, 7.14, 32.41], [-7.31, 6.23, 32.38], [-4.91, 9.69, 32.4], [-2.54, 10.56, 32.37], [-3.69, 3.65, 30.48], [-3.63, 6.19, 30.33], [-1.25, 9.75, 30.34], [-8.46, 7.08, 30.24], [-2.16, 10.62, 28.14], [-4.49, 9.55, 28.76], [-6.88, 6.22, 28.45], [-4.57, 7.12, 28.18], [2.47, 7.07, 49.23], [0.29, 6.04, 48.47], [-2.21, 2.42, 48.44], [-0.0, 3.5, 48.96], [-6.08, 10.6, 46.87], [-3.71, 6.27, 46.96], [1.16, 2.75, 46.85], [-1.28, 7.13, 46.78], [-0.05, 3.67, 44.8], [-2.47, 2.76, 44.74], [-0.08, 6.22, 44.75], [2.3, 7.08, 44.77], [-1.31, 7.09, 42.74], [1.11, 2.77, 42.71], [-3.68, 6.24, 42.7], [-6.07, 10.62, 42.68], [2.32, 7.15, 40.67], [-0.09, 6.23, 40.64], [-2.49, 2.77, 40.65], [-0.11, 3.63, 40.61], [-6.11, 10.56, 38.61], [3.51, 6.23, 38.58], [1.11, 2.78, 38.58], [-1.28, 7.16, 38.55], [-0.07, 3.69, 36.55], [-2.49, 2.77, 36.52], [-0.09, 6.24, 36.52], [2.28, 7.1, 36.48], [-1.31, 7.09, 34.48], [1.11, 2.77, 34.45], [-3.68, 6.24, 34.45], [-6.07, 10.62, 34.42], [2.41, 7.13, 32.34], [0.02, 6.19, 32.48], [-2.42, 2.75, 32.44], [-0.03, 3.59, 32.3], [-6.13, 10.59, 30.38], [3.48, 6.23, 30.03], [1.11, 2.69, 30.17], [-1.3, 7.21, 30.51], [-0.34, 3.62, 28.29], [-2.54, 2.32, 28.68], [0.02, 6.05, 28.78], [2.13, 6.88, 27.89]], "relaxed_positions_A": [[-6.47, 4.71, 6.77], [-3.16, 8.19, 6.79], [-2.44, 7.96, 8.26], [-2.36, 11.42, 8.26], [-1.9, 9.68, 8.36], [-7.68, 6.22, 8.36], [-3.87, 11.0, 9.12], [-0.92, 7.55, 9.12], [-3.39, 8.26, 9.73], [-6.2, 4.8, 9.72], [-4.77, 4.33, 10.68], [-0.02, 7.79, 10.69], [-4.29, 13.0, 10.71], [-0.5, 9.53, 10.71], [-1.47, 7.37, 11.65], [-3.32, 10.84, 11.65], [-5.73, 4.59, 12.2], [-3.86, 8.05, 12.2], [-2.4, 7.64, 13.18], [-2.4, 11.1, 13.18], [-1.91, 9.37, 13.18], [-7.68, 5.91, 13.18], [-3.84, 10.69, 14.18], [-0.96, 7.23, 14.18], [-3.35, 7.9, 14.68], [-1.44, 11.37, 14.68], [-4.8, 4.03, 15.68], [0.0, 7.5, 15.68], [-4.31, 12.69, 15.68], [-0.48, 9.23, 15.68], [-1.44, 7.09, 16.67], [-3.35, 10.55, 16.67], [-5.75, 4.3, 17.17], [-3.84, 7.76, 17.17], [-2.4, 7.35, 18.17], [-2.4, 10.82, 18.17], [-1.91, 9.08, 18.17], [-7.68, 5.62, 18.17], [-3.84, 10.41, 19.16], [-0.96, 6.95, 19.16], [-3.35, 7.62, 19.67], [-1.44, 11.08, 19.67], [-4.8, 3.75, 20.66], [0.0, 7.21, 20.66], [-4.31, 12.4, 20.66], [-0.48, 8.94, 20.66], [-6.26, 6.79, 21.59], [-3.37, 10.27, 21.7], [-0.95, 10.91, 22.19], [-3.85, 7.45, 22.19], [-2.44, 7.05, 23.24], [-2.39, 10.52, 23.19], [-1.95, 8.78, 23.2], [-2.84, 12.26, 23.19], [-3.83, 10.11, 24.21], [-5.69, 6.73, 24.03], [-3.39, 7.29, 24.78], [-1.46, 10.7, 24.74], [0.02, 10.36, 25.68], [-4.97, 6.91, 25.7], [-4.3, 12.13, 25.45], [-0.39, 8.61, 25.79], [-6.63, 6.42, 26.22], [-5.44, 10.75, 27.1], [3.12, 4.71, 6.77], [-7.95, 8.19, 6.79], [-7.24, 7.96, 8.26], [2.44, 4.5, 8.26], [-6.69, 9.68, 8.36], [1.91, 6.22, 8.36], [0.92, 4.08, 9.12], [-5.72, 7.55, 9.12], [-8.19, 8.26, 9.73], [-6.2, 11.72, 9.72], [-4.77, 11.26, 10.68], [-4.82, 7.79, 10.69], [0.5, 6.07, 10.71], [-5.3, 9.53, 10.71], [-6.27, 7.37, 11.65], [1.47, 3.91, 11.65], [-5.73, 11.52, 12.2], [-8.66, 8.05, 12.2], [-7.19, 7.64, 13.18], [2.4, 4.18, 13.18], [-6.71, 9.37, 13.18], [1.91, 5.91, 13.18], [0.96, 3.77, 14.18], [-5.75, 7.23, 14.18], [-8.15, 7.9, 14.68], [-6.24, 11.37, 14.68], [-4.8, 10.96, 15.68], [-4.8, 7.5, 15.68], [0.48, 5.76, 15.68], [-5.28, 9.23, 15.68], [-6.24, 7.09, 16.67], [1.44, 3.63, 16.67], [-5.75, 11.22, 17.17], [-8.63, 7.76, 17.17], [-7.19, 7.35, 18.17], [2.4, 3.89, 18.17], [-6.71, 9.08, 18.17], [1.91, 5.62, 18.17], [0.96, 3.48, 19.16], [-5.75, 6.95, 19.16], [-8.15, 7.62, 19.67], [-6.24, 11.08, 19.67], [-4.8, 10.67, 20.66], [-4.8, 7.21, 20.66], [0.48, 5.48, 20.66], [-5.28, 8.94, 20.66], [3.38, 6.8, 21.68], [1.47, 3.32, 21.56], [-5.77, 10.96, 22.14], [-8.63, 7.47, 22.14], [-7.15, 7.09, 23.1], [2.32, 3.61, 23.07], [-6.68, 8.84, 23.07], [1.85, 5.36, 23.08], [0.87, 3.18, 23.99], [3.76, 6.64, 24.26], [-8.14, 7.43, 24.55], [-6.37, 10.91, 24.55], [-5.01, 10.47, 25.5], [-9.44, 6.95, 25.59], [0.6, 5.15, 25.6], [-5.28, 8.71, 25.61], [-8.95, 6.93, 27.22], [1.72, 2.73, 26.29], [-1.68, 4.71, 6.77], [1.64, 8.19, 6.79], [2.35, 7.96, 8.26], [-2.36, 4.5, 8.26], [-1.9, 2.76, 8.36], [-2.89, 6.22, 8.36], [-3.87, 4.08, 9.12], [3.87, 7.55, 9.12], [1.4, 8.26, 9.73], [-1.4, 4.8, 9.72], [0.02, 4.33, 10.68], [-0.02, 0.87, 10.69], [-4.29, 6.07, 10.71], [-0.5, 2.61, 10.71], [3.32, 7.37, 11.65], [-3.32, 3.91, 11.65], [-0.93, 4.59, 12.2], [0.93, 8.05, 12.2], [2.4, 7.64, 13.18], [-2.4, 4.18, 13.18], [-1.91, 2.44, 13.18], [-2.88, 5.91, 13.18], [-3.84, 3.77, 14.18], [3.84, 7.23, 14.18], [1.44, 7.9, 14.68], [-1.44, 4.44, 14.68], [0.0, 4.03, 15.68], [0.0, 0.57, 15.68], [-4.31, 5.76, 15.68], [-0.48, 2.3, 15.68], [3.35, 7.09, 16.67], [-3.35, 3.63, 16.67], [-0.96, 4.3, 17.17], [0.96, 7.76, 17.17], [2.4, 7.35, 18.17], [-2.4, 3.89, 18.17], [-1.91, 2.16, 18.17], [-2.88, 5.62, 18.17], [-3.84, 3.48, 19.16], [3.84, 6.95, 19.16], [1.44, 7.62, 19.67], [-1.44, 4.15, 19.67], [0.0, 3.75, 20.66], [0.0, 0.29, 20.66], [-4.31, 5.48, 20.66], [-0.48, 2.02, 20.66], [-1.43, 6.81, 21.72], [-3.35, 3.37, 21.72], [-0.94, 4.01, 22.18], [0.97, 7.51, 22.16], [2.4, 7.07, 23.15], [-2.33, 3.59, 23.25], [-1.87, 1.86, 23.17], [-2.86, 5.31, 23.24], [-3.79, 3.16, 24.22], [-0.98, 6.65, 24.23], [1.44, 7.35, 24.65], [-1.37, 3.81, 24.8], [0.24, 3.34, 25.72], [0.07, 6.86, 25.64], [-4.48, 5.18, 25.62], [-0.54, 1.66, 25.72], [-1.08, 6.52, 26.91], [-3.63, 3.29, 26.91], [-4.71, 7.07, 49.2], [-6.89, 6.04, 48.44], [-4.59, 9.35, 48.41], [-2.39, 10.42, 48.93], [-3.67, 3.67, 46.84], [3.49, 6.27, 46.93], [-1.23, 9.67, 46.82], [-8.46, 7.13, 46.76], [-2.44, 10.59, 44.77], [-4.85, 9.69, 44.71], [-7.26, 6.22, 44.72], [-4.88, 7.08, 44.74], [-8.49, 7.1, 42.71], [-1.27, 9.69, 42.68], [3.52, 6.24, 42.67], [-3.66, 3.69, 42.65], [-4.86, 7.16, 40.64], [-7.27, 6.23, 40.61], [-4.87, 9.7, 40.62], [-2.5, 10.56, 40.58], [-3.69, 3.63, 38.58], [-3.67, 6.23, 38.55], [-1.27, 9.7, 38.55], [-8.45, 7.16, 38.52], [-2.46, 10.62, 36.52], [-4.87, 9.7, 36.49], [-7.27, 6.24, 36.49], [-4.89, 7.1, 36.46], [-8.49, 7.1, 34.45], [-1.27, 9.69, 34.42], [3.52, 6.24, 34.42], [-3.66, 3.69, 34.39], [-4.88, 7.14, 32.37], [-7.29, 6.23, 32.36], [-4.9, 9.69, 32.38], [-2.52, 10.56, 32.32], [-3.67, 3.63, 30.44], [-3.62, 6.18, 30.3], [-1.23, 9.75, 30.29], [-8.47, 7.08, 30.22], [-2.12, 10.62, 28.07], [-4.43, 9.54, 28.74], [-6.89, 6.22, 28.42], [-4.58, 7.12, 28.14], [2.48, 7.07, 49.2], [0.3, 6.04, 48.44], [-2.19, 2.42, 48.41], [0.01, 3.5, 48.93], [-6.07, 10.6, 46.84], [-3.7, 6.27, 46.93], [1.17, 2.75, 46.82], [-1.27, 7.13, 46.76], [-0.04, 3.67, 44.77], [-2.46, 2.76, 44.71], [-0.07, 6.22, 44.72], [2.31, 7.08, 44.74], [-1.3, 7.1, 42.71], [1.12, 2.77, 42.68], [-3.67, 6.24, 42.67], [-6.06, 10.62, 42.65], [2.34, 7.16, 40.64], [-0.08, 6.23, 40.61], [-2.47, 2.77, 40.62], [-0.1, 3.63, 40.58], [-6.09, 10.56, 38.58], [3.52, 6.23, 38.55], [1.12, 2.78, 38.55], [-1.26, 7.16, 38.52], [-0.06, 3.69, 36.52], [-2.47, 2.77, 36.49], [-0.07, 6.24, 36.49], [2.3, 7.1, 36.46], [-1.3, 7.1, 34.45], [1.12, 2.77, 34.42], [-3.67, 6.24, 34.42], [-6.06, 10.62, 34.39], [2.42, 7.13, 32.31], [0.03, 6.18, 32.46], [-2.41, 2.75, 32.42], [-0.02, 3.59, 32.24], [-6.1, 10.58, 30.34], [3.48, 6.23, 30.01], [1.14, 2.68, 30.13], [-1.3, 7.21, 30.48], [-0.34, 3.61, 28.24], [-2.52, 2.29, 28.65], [0.02, 6.04, 28.76], [2.13, 6.86, 27.83]], "largest_force_eV_per_A": 0.199}, "notes_on_the_results": {"warnings": ["The joined cell has rearranged, moving an atom of F in AlF₃ by 2.3 Å, and another search could end elsewhere."]}, "run_times": ["structure search with the learned potential PET-MAD and D3 (280 atoms): 1,572 s on 16 vCPUs (AMD EPYC).", "r²SCAN+rVV10 potentials and edges of a bulk crystal in our DFT code, 2 runs (8 atoms): 9 to 12 s each on 16 vCPUs (AMD EPYC).", "HSE06 band edges of a bulk crystal in our DFT code, 2 runs (8 atoms): 9 to 10 s each on 16 vCPUs (AMD EPYC, Intel Xeon).", "r²SCAN+rVV10 relaxation of a slab in our DFT code, 7 runs (88 to 280 atoms): 147 to 2,979 s each on 16 vCPUs (AMD EPYC, Intel Xeon).", "r²SCAN+rVV10 single point of a slab in our DFT code, 7 runs (88 to 280 atoms): 66 to 492 s each on 16 vCPUs (AMD EPYC, Intel Xeon)."]}